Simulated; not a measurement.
{"series": "Adsorption of SiMe3(NHSiMe3) on the Cl-ended (100) faces of Si and Ge", "what_changes": "the share of Ge", "about": "These values are gathered from the members' own records, and the series may have further members that aren't given here. A pair of members is compared in the methods that have both. The methods disagree on it if two put it in opposite orders, each by more than any stated margin, and it's otherwise too close to tell if one is within that margin. Signs are counted likewise. A percentage is null where the mean size is within the margin. Agreement between methods doesn't show that they're right.", "quantities": [{"quantity": "adsorption energy, in eV", "methods_and_checks": ["Plane-wave PAW DFT, with one adsorbate in a periodic slab's cell. A learned potential proposed the poses, r²SCAN+rVV10 relaxed the best, and the other functionals took its lowest structure, which they relaxed again on metals and left as it was elsewhere, so another form may be lower in them. Each value is for the lowest structure found in which the adsorbate stays whole, counted from the clean slab and the free adsorbate, and is negative for binding. A member that reacted in every start, or in effect in its lowest structure, is missing. Reactions weren't searched for and no barrier was calculated, so a member with no remark on a lower product may be only metastable too. Members can also differ in their cell, as each one's coverage shows, and unlike surfaces in their slab's thickness and in how fully they're ended."], "members": [{"member": "Si(100)-(2×1), with one Cl on each dimer atom", "note": "0.8 per nm²; no bond to the surface; its class is unchecked against measurements", "r²SCAN+rVV10": -0.49, "rev-vdW-DF2": -0.46, "RPBE-D3": -0.48, "HSE06-D3": -0.56, "ωB97M-V": -0.56}, {"member": "Si₀.₅Ge₀.₅(100)-(2×1), with one Cl on each dimer atom", "note": "0.8 per nm²; no bond to the surface; its class is unchecked against measurements", "r²SCAN+rVV10": -0.5, "rev-vdW-DF2": -0.46, "RPBE-D3": -0.48, "HSE06-D3": -0.57, "ωB97M-V": -0.55}, {"member": "Ge(100)-(2×1), with one Cl on each dimer atom", "note": "0.8 per nm²; no bond to the surface; its class is unchecked against measurements", "r²SCAN+rVV10": -0.49, "rev-vdW-DF2": -0.45, "RPBE-D3": -0.47, "HSE06-D3": -0.55, "ωB97M-V": -0.53}], "agreement": {"margin": 0.05, "all methods": {"on_each_member's_sign": {"agree": 3, "disagree": 0}, "on_each_pair's_order": {"agree": 0, "disagree": 0, "too_close_to_tell": 3}}, "rev-vdW-DF2 against r²SCAN+rVV10": {"on_each_member's_sign": {"agree": 3, "disagree": 0}, "on_each_pair's_order": {"agree": 0, "disagree": 0, "too_close_to_tell": 3}, "mean_difference": 0.0367, "mean_absolute_difference_as_percent_of_the_mean_size": 7.4, "mean_absolute_difference_in_changes_between_members_as_percent_of_their_mean_size": null}, "RPBE-D3 against r²SCAN+rVV10": {"on_each_member's_sign": {"agree": 3, "disagree": 0}, "on_each_pair's_order": {"agree": 0, "disagree": 0, "too_close_to_tell": 3}, "mean_difference": 0.0167, "mean_absolute_difference_as_percent_of_the_mean_size": 3.4, "mean_absolute_difference_in_changes_between_members_as_percent_of_their_mean_size": null}, "HSE06-D3 against r²SCAN+rVV10": {"on_each_member's_sign": {"agree": 3, "disagree": 0}, "on_each_pair's_order": {"agree": 0, "disagree": 0, "too_close_to_tell": 3}, "mean_difference": -0.0667, "mean_absolute_difference_as_percent_of_the_mean_size": 13.5, "mean_absolute_difference_in_changes_between_members_as_percent_of_their_mean_size": null}, "ωB97M-V against r²SCAN+rVV10": {"on_each_member's_sign": {"agree": 3, "disagree": 0}, "on_each_pair's_order": {"agree": 0, "disagree": 0, "too_close_to_tell": 3}, "mean_difference": -0.0533, "mean_absolute_difference_as_percent_of_the_mean_size": 10.8, "mean_absolute_difference_in_changes_between_members_as_percent_of_their_mean_size": null}}}]}